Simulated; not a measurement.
{"property": "segregation of a dopant, solute or vacancy to a planar fault", "host": "RhAl", "host_structure": "B2", "fault": "antiphase boundary on (1 1 0), with a shift of 1/2[1 -1 1]", "guest": "Mg on a site of Al", "series": ["Guests on sites of Al at the antiphase boundary on (1 1 0), with a shift of 1/2[1 -1 1] in B2 RhAl"], "definition": "A segregation energy is that of the cell with the guest at a site, less that with it at the reference, 11.6 Å from the fault's middle. A negative one means that the fault binds the guest. As the clean fault relaxed, its two sides moved 0.8 Å sideways from the ideal structure's.", "method": "r²SCAN, with plane waves and PAW, in a fixed periodic cell of 132 sites, in which the faults lie 23 Å apart and the guest 8.4 Å from its images. The learned potential PET-MAD, which knows no charge, relaxed 15 starts, with the guest or its neighbours pushed off each site. r²SCAN relaxed every atom, from each ideal site, keeping each start's symmetry. The plane waves faded out smoothly about a cutoff of 450 eV, with Gaussian smearing of 0.2 eV, and energies are taken to zero width. It was relaxed on 3×3×1 k-points, and its energy is on 9×8×2. The DFT code's search for lower electronic states ran on each final structure, on the coarser mesh, and included magnetic ones. PBEsol and RPBE repeated the main sites as single points on r²SCAN's structures, at 360 and 360 eV. The structures were scaled by 0.998 for PBEsol and 1.014 for RPBE, which brings the pure host to that functional's own volume. There is no spin–orbit coupling, and no vibration or temperature. Neighbours are listed out to 3.15 Å, or to 1.22 times the nearest one's distance if that is more.", "known_errors": "These segregation energies haven't been checked against measurements. Wider or longer cells, or denser k-meshes, moved the energies of ten substitutional solutes in nonmagnetic elemental metals by 0.005 eV (5%) on average, and at most by 0.02. Larger cells weren't tried in compounds. A search with three times the starts and no symmetry changed one of 13 cases drawn at random, none of them an interstitial, by over 0.01 eV. That was Ni in TiN, by 0.06, which can leave its site in several directions. A metal's expansion is an estimate, corrected by the finer mesh's stress and a guessed stiffness, and can differ by 0.05 Å from its relaxed structure's.", "segregation_energy_on_the_site_nearest_the_fault's_middle_eV": {"r2SCAN": 0.448, "PBEsol": 0.426, "RPBE": 0.395}, "agreement": "The methods agree on the sign. They span 0.053, or 13% of their mean size.", "lowest_site_near_the_fault": {"height_ang": 5.31, "segregation_energy_eV": {"r2SCAN": 0.201, "PBEsol": 0.192, "RPBE": 0.184}}, "sites": [{"height_ang": 1.07, "segregation_energy_eV": {"r2SCAN": 0.448, "PBEsol": 0.426, "RPBE": 0.395}, "r2SCAN": {"without_the_guest": {"neighbours_ang": "1 Rh at 2.560, 2 Rh at 2.568, 2 Rh at 2.594, 2 Rh at 2.648, 2 Al at 2.847, 1 Al at 2.946, 2 Al at 2.979, 1 Al at 3.026", "bader_charge_e": 2.0}, "neighbours_ang": "3 Rh at 2.627, 2 Rh at 2.651, 2 Rh at 2.689, 2 Al at 2.852, 1 Al at 2.938, 2 Al at 2.971, 1 Al at 3.009", "move_off_the_site_ang": 0.01, "bader_charge_e": 1.6, "segregation_on_the_coarser_mesh_eV": 0.439}}, {"height_ang": 3.18, "segregation_energy_eV": {"r2SCAN": 0.413, "PBEsol": 0.393, "RPBE": 0.371}, "r2SCAN": {"without_the_guest": {"neighbours_ang": "2 Rh at 2.518, 4 Rh at 2.580, 2 Rh at 2.621, 1 Al at 2.946, 2 Al at 2.979, 1 Al at 2.987, 1 Al at 3.003, 1 Al at 3.026", "bader_charge_e": 2.14}, "neighbours_ang": "2 Rh at 2.591, 4 Rh at 2.623, 2 Rh at 2.651, 1 Al at 2.940, 3 Al at 2.965, 1 Al at 2.978, 1 Al at 3.026", "move_off_the_site_ang": 0.02, "bader_charge_e": 1.61, "segregation_on_the_coarser_mesh_eV": 0.406}}, {"height_ang": 5.31, "segregation_energy_eV": {"r2SCAN": 0.201, "PBEsol": 0.192, "RPBE": 0.184}, "r2SCAN": {"without_the_guest": {"neighbours_ang": "2 Rh at 2.539, 4 Rh at 2.580, 2 Rh at 2.595, 3 Al at 2.979, 2 Al at 2.986, 1 Al at 3.003", "bader_charge_e": 2.15}, "neighbours_ang": "2 Rh at 2.596, 4 Rh at 2.622, 2 Rh at 2.634, 4 Al at 2.965, 1 Al at 2.979, 1 Al at 2.995", "move_off_the_site_ang": 0.01, "bader_charge_e": 1.61, "segregation_on_the_coarser_mesh_eV": 0.199}}, {"height_ang": 9.53, "segregation_energy_eV": {"r2SCAN": 0.018}, "r2SCAN": {"without_the_guest": {"neighbours_ang": "2 Rh at 2.570, 6 Rh at 2.580, 5 Al at 2.979, 1 Al at 2.984", "bader_charge_e": 2.15}, "neighbours_ang": "2 Rh at 2.617, 6 Rh at 2.624, 4 Al at 2.966, 2 Al at 2.971", "move_off_the_site_ang": 0.0, "bader_charge_e": 1.62, "segregation_on_the_coarser_mesh_eV": 0.019}}, {"height_ang": 11.64, "role": "the reference", "stands_at_eV": 0.0, "r2SCAN": {"without_the_guest": {"neighbours_ang": "8 Rh at 2.579, 6 Al at 2.979", "bader_charge_e": 2.15}, "neighbours_ang": "8 Rh at 2.623, 6 Al at 2.968", "move_off_the_site_ang": 0.0, "bader_charge_e": 1.62}}], "relaxation_volume_at_the_reference_from_the_cell's_pressure_r2SCAN_ang3": 1.7, "clean_fault_r2SCAN": {"energy_mJ_per_m2": 744, "expansion_along_the_normal_ang": 0.2, "volume_for_each_site_ang3": 13.33}, "perfect_crystal_r2SCAN": {"space_group": "Pm-3m (221)", "unstrained_cell_to_which_the_indices_refer": {"a_ang": 2.979, "b_ang": 2.979, "c_ang": 2.979, "alpha": 90.0, "beta": 90.0, "gamma": 90.0}, "bulk_modulus_at_fixed_shape_and_sites_GPa": 213}, "structures_r2SCAN": {"about": "The atoms are those nearest the guest, in Å from it, with z along the fault's normal.", "cell_ang": [[0.0, 8.425, 0.0], [-8.936, 0.0, 0.0], [-1.489, 0.828, 23.366]], "at_a_height_of_1.07_ang": ["Mg 0.000 0.000 0.000", "Rh 0.001 1.140 -2.365", "Rh 1.530 -2.134 0.085", "Rh -1.532 -2.134 0.085", "Rh 1.521 2.169 0.086", "Rh -1.522 2.169 0.085", "Rh 1.510 -0.058 2.224", "Rh -1.509 -0.057 2.224", "Al 1.497 -0.975 -2.224", "Al -1.498 -0.975 -2.223", "Al 0.000 2.044 2.110", "Al -2.971 0.001 0.015", "Al 2.972 0.001 0.014", "Al 0.000 -2.152 2.103", "Rh 0.001 -3.083 -2.303", "Rh -2.968 1.121 -2.296", "Rh 2.971 1.121 -2.297", "Al -2.978 2.051 2.128", "Al 2.978 2.051 2.129", "Al 1.485 3.249 -2.219", "Al 0.001 -4.205 0.012", "Al -1.486 3.249 -2.219", "Al 0.000 -0.068 4.253", "Al 2.979 -2.163 2.130", "Al -2.979 -2.163 2.130", "Rh 0.000 -0.910 -4.417", "Al -1.494 1.199 -4.348", "Al 1.495 1.199 -4.349"], "at_the_reference": ["Mg 0.000 0.000 0.000", "Rh -1.514 0.000 2.142", "Rh 1.514 0.000 -2.142", "Rh 1.513 -2.143 0.000", "Rh 1.513 2.143 0.000", "Rh 1.513 0.000 2.142", "Rh -1.513 0.000 -2.142", "Rh -1.513 -2.143 0.000", "Rh -1.513 2.143 0.000", "Al 2.965 0.000 0.000", "Al -2.965 0.000 0.000", "Al 0.000 -2.097 2.101", "Al 0.000 -2.097 -2.101", "Al 0.000 2.097 2.101", "Al 0.000 2.097 -2.101", "Al 2.977 -2.106 2.109", "Al 2.977 2.106 2.109", "Al -2.977 -2.106 -2.109", "Al -2.977 2.106 -2.109", "Al 0.000 4.213 0.000", "Al 2.978 -2.106 -2.109", "Al 2.978 2.106 -2.109", "Al -2.978 -2.106 2.109", "Al -2.978 2.106 2.109", "Al -0.001 -0.001 4.220", "Al 0.001 0.001 -4.220"]}, "run_times": ["r²SCAN relaxation of the perfect crystal, in the DFT code (2 atoms): 13 s on 8 vCPUs (AMD EPYC).", "a search of a boundary's structures on the learned potential PET-MAD (22 atoms): 45 s on 16 vCPUs (AMD EPYC).", "r²SCAN relaxation of a fault, with single points of it and of the perfect crystal, in the DFT code (22 atoms): 514 s on 16 vCPUs (AMD EPYC).", "a search of a guest's sites and forms on the learned potential PET-MAD (132 atoms): 41 s on 16 vCPUs (AMD EPYC).", "r²SCAN runs of the wide cell without a guest, in the DFT code, 2 runs (132 atoms): 329 to 420 s each on 16 vCPUs (AMD EPYC, Intel Xeon 6975P-C).", "r²SCAN relaxation and single point of a guest at one site, in the DFT code, 5 runs (132 atoms): 1,066 to 1,593 s each on 16 vCPUs (Intel Xeon, Intel Xeon 6975P-C).", "PBEsol search for the perfect crystal's volume, in the DFT code (2 atoms): 5 s on 8 vCPUs (AMD EPYC).", "PBEsol single points on r²SCAN's structures, in the DFT code, 4 runs (132 atoms): 694 to 911 s each on 16 vCPUs (AMD EPYC 9755, Intel Xeon 6975P-C).", "RPBE search for the perfect crystal's volume, in the DFT code (2 atoms): 7 s on 8 vCPUs (AMD EPYC).", "RPBE single points on r²SCAN's structures, in the DFT code, 4 runs (132 atoms): 481 to 745 s each on 16 vCPUs (Intel Xeon, Intel Xeon 6975P-C)."]}